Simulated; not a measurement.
{"series": "The cleavage of diamond-cubic C on (1 1 1), with guests between sites, 1 in 4 cells", "what_changes": "the guest", "about": "These values are gathered from the members' own records, and the series may have further members that aren't given here. A pair of members is compared in the methods that have both. The methods disagree on it if two put it in opposite orders, each by more than any stated margin, and it's otherwise too close to tell if one is within that margin. Signs are counted likewise. A percentage is null where the mean size is within the margin. Agreement between methods doesn't show that they're right.", "quantities": [{"quantity": "the change in the relaxed work of separation, in eV for each guest", "methods_and_checks": ["The work of separation is the energy to part the crystal at a cut, per unit area, and so is the sum of the two new faces' energies. The rigid one moves the two sides apart with no atom relaxed, and the traction is its slope with the opening. The relaxed work's change for each guest is the guest's energy on the new face less that in the crystal, which is the segregation energy in Rice and Wang's theory of embrittlement. A negative one weakens the crystal. The number of guests is fixed, as in a fast fracture, and every cell is neutral. r²SCAN relaxed a member in VASP 6.6.1 (a patched build), and any other functional is a single point on its structures, strained to its own lattice but for HSE06 and r²SCAN+rVV10. Values of this sort haven't been checked against measurements."], "members": [{"member": "Li", "note": "From either of two starts, a single point for PBEsol's value kept under half the moments of the state that it repeats, so it may be another magnetic state's. The clean slab's relaxation reaches its held middle, whose bonds changed by up to 6.5% and whose forces reach 1.4 eV/Å. So a thicker slab may give a lower work. ", "r2SCAN": -7.98, "PBEsol": -7.82, "r2SCAN+rVV10": -8.03, "HSE06": -8.15}, {"member": "O", "note": "From either of two starts, a single point for PBEsol's value kept under half the moments of the state that it repeats, so it may be another magnetic state's. The clean slab's relaxation reaches its held middle, whose bonds changed by up to 6.5% and whose forces reach 1.4 eV/Å. So a thicker slab may give a lower work. ", "r2SCAN": -7.11, "PBEsol": -6.93, "r2SCAN+rVV10": -7.09, "HSE06": -7.42}], "agreement": {"margin": 0.03, "all methods": {"on_each_member's_sign": {"agree": 2, "disagree": 0}, "on_each_pair's_order": {"agree": 1, "disagree": 0}}, "PBEsol against r2SCAN": {"on_each_member's_sign": {"agree": 2, "disagree": 0}, "on_each_pair's_order": {"agree": 1, "disagree": 0}, "mean_difference": 0.17, "mean_absolute_difference_as_percent_of_the_mean_size": 2.3, "mean_absolute_difference_in_changes_between_members_as_percent_of_their_mean_size": 2.3}, "r2SCAN+rVV10 against r2SCAN": {"on_each_member's_sign": {"agree": 2, "disagree": 0}, "on_each_pair's_order": {"agree": 1, "disagree": 0}, "mean_difference": -0.015, "mean_absolute_difference_as_percent_of_the_mean_size": 0.5, "mean_absolute_difference_in_changes_between_members_as_percent_of_their_mean_size": 8.0}, "HSE06 against r2SCAN": {"on_each_member's_sign": {"agree": 2, "disagree": 0}, "on_each_pair's_order": {"agree": 1, "disagree": 0}, "mean_difference": -0.24, "mean_absolute_difference_as_percent_of_the_mean_size": 3.2, "mean_absolute_difference_in_changes_between_members_as_percent_of_their_mean_size": 16.1}}}, {"quantity": "the change in the peak of the rigid traction, in per cent", "methods_and_checks": ["The work of separation is the energy to part the crystal at a cut, per unit area, and so is the sum of the two new faces' energies. The rigid one moves the two sides apart with no atom relaxed, and the traction is its slope with the opening. The relaxed work's change for each guest is the guest's energy on the new face less that in the crystal, which is the segregation energy in Rice and Wang's theory of embrittlement. A negative one weakens the crystal. The number of guests is fixed, as in a fast fracture, and every cell is neutral. r²SCAN relaxed a member in VASP 6.6.1 (a patched build), and any other functional is a single point on its structures, strained to its own lattice but for HSE06 and r²SCAN+rVV10. Values of this sort haven't been checked against measurements."], "members": [{"member": "Li", "note": "From either of two starts, a single point for PBEsol's value kept under half the moments of the state that it repeats, so it may be another magnetic state's. The clean slab's relaxation reaches its held middle, whose bonds changed by up to 6.5% and whose forces reach 1.4 eV/Å. So a thicker slab may give a lower work. ", "r2SCAN": -45.5, "PBEsol": -45.9, "r2SCAN+rVV10": -44.6}, {"member": "O", "note": "From either of two starts, a single point for PBEsol's value kept under half the moments of the state that it repeats, so it may be another magnetic state's. The clean slab's relaxation reaches its held middle, whose bonds changed by up to 6.5% and whose forces reach 1.4 eV/Å. So a thicker slab may give a lower work. ", "r2SCAN": -12.6, "PBEsol": -13.0, "r2SCAN+rVV10": -12.2}], "agreement": {"margin": 1.0, "all methods": {"on_each_member's_sign": {"agree": 2, "disagree": 0}, "on_each_pair's_order": {"agree": 1, "disagree": 0}}, "PBEsol against r2SCAN": {"on_each_member's_sign": {"agree": 2, "disagree": 0}, "on_each_pair's_order": {"agree": 1, "disagree": 0}, "mean_difference": -0.4, "mean_absolute_difference_as_percent_of_the_mean_size": 1.4, "mean_absolute_difference_in_changes_between_members_as_percent_of_their_mean_size": 0.0}, "r2SCAN+rVV10 against r2SCAN": {"on_each_member's_sign": {"agree": 2, "disagree": 0}, "on_each_pair's_order": {"agree": 1, "disagree": 0}, "mean_difference": 0.65, "mean_absolute_difference_as_percent_of_the_mean_size": 2.2, "mean_absolute_difference_in_changes_between_members_as_percent_of_their_mean_size": 1.5}}}]}